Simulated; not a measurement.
{"formula": "Zr2RhPd", "space_group": "Pmc2_1", "property": "orbital make-up of the electronic states", "method": {"name": "r²SCAN, with Löwdin's projections of the states", "program": "our DFT code", "known_error": "In our tests on 61 crystals, our DFT code and VASP agreed within 0.05 eV on a centre and 1 point on a share nine times in ten, but another choice of orbitals often changes a share by 10 to 60% of itself, and typically moves a centre by 0.1 eV, or by 0.3 for an early metal's d and 0.7 for a metal's p."}, "notes": ["Our DFT code projects the states on free atoms' orbitals, made orthogonal by Löwdin's method, and our own script averages over energy, so counts and shares are approximate.", "A shell's centre is the mean energy of the middle 80% of its filled states, over all its element's atoms, and its marks are the means around their 10% and 90% points. Its count includes its share of the bonds, so a formally empty shell has one too.", "Energies are from the Fermi level, and states are counted down to −12 eV, or −17 for Zr 4d. A shell may have gaps between its marks, so its centre is a mean and needn't be a level. Weight in a distant band can pull a mark far out, and the centre too.", "Densities of states are of both spins, and are converged to about 5%, except beside narrow peaks and in dips. Those at the Fermi level are averaged over about 0.1 eV, so beside a steep edge they take in its tail.", "The rest of the states lies in shells that aren't named, such as most elements' outer s, or in no orbital, as between the atoms. Most metals' empty p shells aren't projected on, so their neighbours' counts and shares take in part of that weight."], "values": {"filled_shells": {"Zr 4d": {"electrons_per_atom": 2.9, "centre_eV": -2.44, "lower_mark_eV": -4.8, "upper_mark_eV": -0.3}, "Rh 4d": {"electrons_per_atom": 8.3, "centre_eV": -3.0, "lower_mark_eV": -4.5, "upper_mark_eV": -1.7}, "Pd 4d": {"electrons_per_atom": 9.2, "centre_eV": -4.02, "lower_mark_eV": -4.9, "upper_mark_eV": -2.5}}, "states_at_the_fermi_level_per_eV_per_atom": 0.74, "mean_states_per_eV_per_atom_in_ranges_from_the_fermi_level": {"−1.5 to 0 eV": 0.61, "−0.3 to 0 eV": 0.76, "0 to 0.3 eV": 0.68, "0 to 1.5 eV": 0.86}, "shares_at_the_fermi_level_percent": {"Zr 4d": 67, "Rh 4d": 8, "Pd 4d": 5, "the rest": 19}, "states_at_the_fermi_level_per_eV_per_atom_of_its_element": {"Zr 4d": 1.0, "Rh 4d": 0.25, "Pd 4d": 0.14}}, "structure": {"cell": {"a": 4.413, "b": 5.414, "c": 6.206}, "sites": [["Zr", "2a", 0, 0.1174, 0], ["Zr", "2b", 0.5, 0.4047, 0.3503], ["Rh", "2a", 0, 0.4116, 0.6254], ["Pd", "2b", 0.5, 0.0859, 0.7164]], "relaxed_in": "r²SCAN", "starting_structure": "a guess, made by putting other elements into another crystal's structure, and relaxing or resizing it with learned potentials"}, "ground_state": {"method": "r²SCAN", "program": "our DFT code", "energy_above_hull_meV_per_atom": 0, "magnetic_order": "none"}, "notes_on_the_results": {"notes": ["Within 1.5 eV of the Fermi level the density of states, per eV and atom and averaged over about 0.1 eV, is highest (1.54) at the upper end of that range. Within 1.5 eV of the Fermi level it is lowest (0.45) at −1.35 eV."]}, "run_times": {"this_property": ["Our DFT code, r²SCAN single point with density of states (8 atoms, 336 k-points, 1,980-point k-mesh for the density of states): 40 s on 16 vCPUs (AMD EPYC)."]}}